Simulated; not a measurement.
{"series": "Adsorption of SiH4 on wurtzite ZnO(10-10)", "what_changes": "how the surface is ended", "about": "These values are gathered from the members' own records, and the series may have further members that aren't given here. A pair of members is compared in the methods that have both. The methods disagree on it if two put it in opposite orders, each by more than any stated margin, and it's otherwise too close to tell if one is within that margin. Signs are counted likewise. A percentage is null where the mean size is within the margin. Agreement between methods doesn't show that they're right.", "quantities": [{"quantity": "adsorption energy, in eV", "methods_and_checks": ["Plane-wave PAW DFT, with one adsorbate in a periodic slab's cell. A learned potential proposed the poses, r²SCAN+rVV10 relaxed the best, and the other functionals took its lowest structure, which they relaxed again on metals and left as it was elsewhere, so another form may be lower in them. Each value is for the lowest structure found in which the adsorbate stays whole, counted from the clean slab and the free adsorbate, and is negative for binding. A member that reacted in every start, or in effect in its lowest structure, is missing. Reactions weren't searched for and no barrier was calculated, so a member with no remark on a lower product may be only metastable too. Members can also differ in their cell, as each one's coverage shows, and unlike surfaces in their slab's thickness and in how fully they're ended."], "members": [{"member": "bare wurtzite ZnO(10-10)", "note": "0.7 per nm²; H partly bonded to the surface's Zn at 1.88 Å; the search also met a lower product of a reaction, at -1.67 eV in r²SCAN+rVV10; its class is unchecked against measurements", "r²SCAN+rVV10": -0.53, "rev-vdW-DF2": -0.44, "RPBE-D3": -0.53, "HSE06-D3": -0.56, "ωB97M-V": -0.5}, {"member": "fluorinated wurtzite ZnO(10-10), with 11.9 F per nm²", "note": "0.7 per nm²; H partly bonded to the surface's Zn at 2.08 Å; counted from a metastable form of the clean slab; its class is unchecked against measurements", "r²SCAN+rVV10": -0.37, "rev-vdW-DF2": -0.24, "RPBE-D3": -0.26, "HSE06-D3": -0.34, "ωB97M-V": -0.33}, {"member": "hydroxylated wurtzite ZnO(10-10), with 3.0 terminal OH, 3.0 bridging OH and 3.0 H₂O per nm²", "note": "0.7 per nm²; no bond to the surface; its class is unchecked against measurements", "r²SCAN+rVV10": -0.32, "rev-vdW-DF2": -0.25, "RPBE-D3": -0.32, "HSE06-D3": -0.34, "ωB97M-V": -0.32}], "agreement": {"margin": 0.05, "all methods": {"on_each_member's_sign": {"agree": 3, "disagree": 0}, "on_each_pair's_order": {"agree": 2, "disagree": 0, "too_close_to_tell": 1}}, "rev-vdW-DF2 against r²SCAN+rVV10": {"on_each_member's_sign": {"agree": 3, "disagree": 0}, "on_each_pair's_order": {"agree": 2, "disagree": 0, "too_close_to_tell": 1}, "mean_difference": 0.0967, "mean_absolute_difference_as_percent_of_the_mean_size": 23.8, "mean_absolute_difference_in_changes_between_members_as_percent_of_their_mean_size": 28.6}, "RPBE-D3 against r²SCAN+rVV10": {"on_each_member's_sign": {"agree": 3, "disagree": 0}, "on_each_pair's_order": {"agree": 2, "disagree": 0, "too_close_to_tell": 1}, "mean_difference": 0.0367, "mean_absolute_difference_as_percent_of_the_mean_size": 9.0, "mean_absolute_difference_in_changes_between_members_as_percent_of_their_mean_size": 52.4}, "HSE06-D3 against r²SCAN+rVV10": {"on_each_member's_sign": {"agree": 3, "disagree": 0}, "on_each_pair's_order": {"agree": 2, "disagree": 0, "too_close_to_tell": 1}, "mean_difference": -0.00667, "mean_absolute_difference_as_percent_of_the_mean_size": 6.6, "mean_absolute_difference_in_changes_between_members_as_percent_of_their_mean_size": 28.6}, "ωB97M-V against r²SCAN+rVV10": {"on_each_member's_sign": {"agree": 3, "disagree": 0}, "on_each_pair's_order": {"agree": 2, "disagree": 0, "too_close_to_tell": 1}, "mean_difference": 0.0233, "mean_absolute_difference_as_percent_of_the_mean_size": 5.7, "mean_absolute_difference_in_changes_between_members_as_percent_of_their_mean_size": 19.0}}}]}